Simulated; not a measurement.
{"title": "Diffusion of Ni through tetragonal Mo₂N, as an interstitial", "series": ["Guests in tetragonal Mo₂N, between the sites", "Ni in conducting nitrides, between the sites"], "method": "Plane-wave PAW DFT in our DFT code, in a neutral periodic cell of the ideal crystal, of fixed size, at 0 K, with no zero-point energy or spin–orbit coupling. The learned potential PET-OMat-S 1.0 proposed starting structures, and gives none of the values. r²SCAN relaxed them with quicker settings: a 2×2×2 k-mesh, a smearing of 0.2 eV, coarser grids, larger cores for a host's late metals, and plane waves that fade out around 390 eV. r²SCAN's energies are single points at those structures, on a 6×6×6 mesh (interpolated from a coarser one) with that cutoff at 510 eV and a search for lower electronic and magnetic states, and are extrapolated from a smearing of 0.1 eV to none. PBEsol, RPBE and optB86b-vdW gave single points on the coarse mesh, with spin only where r²SCAN has moments and with those structures stretched to each one's own lattice, and take r²SCAN's correction for the mesh. HSE06 did likewise at r²SCAN's lattice, for r²SCAN's lowest form and highest saddle alone, though a hybrid on so coarse a mesh is unreliable in a conductor.", "search": "Since a low form had been set aside, a wider search let a displaced atom go about 5.8 Å from the guest, in place of 4.7. That one isn't kept. In the one that is, the potential found 10 forms and tried 41 paths between them. Over all the searches, r²SCAN made 34 relaxations, screened the saddles that could matter by single points, and made 28 climbing-image elastic bands, from bent starts. No saddle's vibrations were calculated. The search lets the guest push out a host atom that stays near, but adds no other defect to the ideal crystal. This is diffusion through the perfect lattice, while in a real film grain boundaries are often much faster.", "definitions": "The migration barrier is the highest saddle of the lowest path found on which the guest can travel without end, over the defect's lowest form. The highest saddle over the guest's own element is the solution energy plus the barrier. The guest comes from face-centred cubic Ni, whose atoms' moments, in μB, are 0.7 in r²SCAN, 0.6 in PBEsol, 0.7 in RPBE and 0.6 in optB86b-vdW. A relaxation volume is by how much the defect would swell the crystal at a fixed shape (which the bulk modulus also assumes), and directions are on the conventional cell's three axes.", "known_errors": "Interstitials' barriers in compounds haven't been checked against measurements. In tests, a final mesh 1.6 times as dense moved 9 barriers by 0.01 eV on average (0.4% of their size, and 0.03 eV at most), and 21 vacancies' formation energies by 0.03 eV on average (1.4% of their size, and 0.13 eV at most). Cells of twice the size moved 14 barriers by 0.09 eV on average (3.0% of their size, and 0.39 eV at most), and 12 vacancies' formation energies by 0.07 eV on average (2.3% of their size, and 0.29 eV at most). VASP in our DFT code's place moved 7 barriers by 0.01 eV on average (0.3% of their size, and 0.02 eV at most), and 4 vacancies' formation energies by 0.01 eV on average (0.3% of their size, and 0.02 eV at most). The search can miss a lower path or form. Of 53 routes that a test searched again, twice as hard and with other potentials, 4 ended with a saddle or a resting form over 0.1 eV lower, and 2 with one that much higher, by up to 23% of the barrier. ", "doubts": ["Some of these results are doubtful; see the notes after them."], "host": {"name": "tetragonal Mo₂N", "structure": "β-Mo₂N type, which is rock salt with ordered vacancies on half the nitrogen sites", "space_group": "I4_1/amd (141)", "r²SCAN lattice constants, Å": [4.254, 4.254, 7.929], "r²SCAN bulk modulus, GPa": 318, "supercell": "96 sites, at least 11.63 Å from their images", "formation energy, eV per atom": {"r²SCAN": -0.32, "PBEsol": -0.41, "RPBE": -0.14, "optB86b-vdW": -0.39}, "r²SCAN mean Bader charges, e": {"Mo": 0.79, "N": -1.57}}, "values": {"migration barrier, eV": {"r²SCAN": 2.02, "PBEsol": 2.23, "RPBE": 2.05, "optB86b-vdW": 2.19, "HSE06": 1.98}, "solution energy, eV": {"r²SCAN": 2.29, "PBEsol": 2.26, "RPBE": 2.17, "optB86b-vdW": 2.12}, "highest saddle over the guest's own element, eV": {"r²SCAN": 4.31, "PBEsol": 4.48, "RPBE": 4.22, "optB86b-vdW": 4.31}, "directions": "That barrier is for travel in all three dimensions.", "agreement": "r²SCAN, PBEsol, RPBE and optB86b-vdW put the migration barrier from 2.02 to 2.23 eV, a spread of 10% of r²SCAN's value."}, "rates": {"about": "Each is log₁₀ of a rate in s⁻¹, as ν exp(−E/kT) with that functional's energy. ν is 4.2 THz, the frequency in a sine-shaped well of the limiting hop's r²SCAN height, length and mass. That leaves out the entropy and the number of equivalent hops, which can add two or more decades, and an error of 0.1 eV is 0.75 decades at 400 °C.", "one interstitial's passages over the highest saddle": {"100 °C": {"r²SCAN": -14.7, "PBEsol": -17.5, "RPBE": -15.1, "optB86b-vdW": -17.0}, "400 °C": {"r²SCAN": -2.5, "PBEsol": -4.0, "RPBE": -2.7, "optB86b-vdW": -3.8}, "800 °C": {"r²SCAN": 3.1, "PBEsol": 2.2, "RPBE": 3.0, "optB86b-vdW": 2.3}}}, "the lowest form, in r²SCAN": {"form": "The guest lies off the sites, 1.88 Å from the nearest.", "guest's nearest atoms' distances, Å": {"Mo": [2.24, 2.24, 2.32, 2.32, 2.42, 2.42], "N": [2.85, 2.9, 2.9]}, "guest's Bader charge, e": -0.7, "guest's Bader volume, Å³": 11.7, "guest's moment, μB": 0.0, "relaxation volume, Å³": 12.8, "atoms around the guest (x y z from it, Å)": "Mo -0.28 -0.12 2.22; Mo -0.11 -0.30 -2.22; Mo -0.10 2.31 0.01; Mo 2.31 -0.10 0.00; Mo -2.41 -0.09 0.13; Mo -0.09 -2.42 -0.13; N 2.02 2.02 0.00; N 2.00 -0.10 -2.09; N -0.10 2.00 2.10; N -2.19 -0.09 -1.98; N -0.09 -2.20 1.98; N -2.18 2.03 -0.08; N 2.03 -2.18 0.09; N -2.19 -2.19 0.01"}, "the highest saddle, in r²SCAN": {"on a hop in which": "the guest moves 3.04 Å", "guest's nearest atoms' distances, Å": {"N": [2.03, 2.03], "Mo": [2.16, 2.16, 2.4, 2.4]}, "guest's Bader charge, e": -0.15, "guest's Bader volume, Å³": 10.7, "guest's moment, μB": 0.0, "relaxation volume, Å³": 14.9, "atoms around the guest (x y z from it, Å)": "N 1.45 -1.07 0.93; N 1.45 1.08 -0.93; Mo -0.77 1.55 -1.28; Mo -0.77 -1.55 1.28; Mo 1.73 1.13 1.22; Mo 1.73 -1.13 -1.22; Mo -0.54 1.01 2.86; Mo -0.54 -1.01 -2.87; Mo -2.69 1.04 1.13; Mo -2.69 -1.05 -1.13; N -2.73 -1.11 0.95; N -2.73 1.11 -0.95; N -0.51 -1.06 3.24; N -0.51 1.06 -3.24; Mo -0.57 3.29 0.94; Mo -0.57 -3.29 -0.94"}, "path": {"about": "Energies here are r²SCAN's with the quicker settings, over form A, which is the lowest with the final ones. These hops can be repeated without end, and each round advances the guest by 2.49 Å along [1 -1 -1] on average.", "forms": {"A": {"energy, eV": 0.0, "form": "The guest lies off the sites, 1.88 Å from the nearest."}}, "hops": [{"from": "A", "to": "A", "in which": "the guest moves 3.04 Å", "top, eV": 1.98}]}, "notes_on_the_results": {"doubts": ["With the quicker settings the perfect supercell distorts by itself, and gains 0.18 eV. Its defects may distort it differently, so their energies are uncertain by about that much.", "In r²SCAN this ideal crystal would gain by forming vacancies at any chemical potentials, so a real one probably differs from it, and nothing is given for an equilibrium."]}, "run_times": ["r²SCAN relaxation of the perfect supercell, in our DFT code (96 atoms): 57 s on 16 vCPUs (AMD EPYC).", "r²SCAN single points at the full cutoff, on the fine mesh with a search for lower electronic states, and on the coarse mesh, in our DFT code, 4 runs (96 to 97 atoms): 766 to 1,232 s each on 16 vCPUs (AMD EPYC).", "single points in PBEsol, RPBE, optB86b-vdW, in our DFT code, 2 runs (96 to 97 atoms): 130 to 552 s each on 8 vCPUs (AMD EPYC).", "relaxations of a reference crystal or molecule in each functional, in our DFT code, 8 runs (1 to 6 atoms): 6 to 93 s each on 8 vCPUs (AMD EPYC).", "a search for forms and paths with the learned potential PET-OMat-S 1.0, which only proposes structures, 2 runs (97 atoms): 512 to 1,290 s each on 8 vCPUs (AMD EPYC).", "a stretch of the search for the lowest path, which is many r²SCAN relaxations and elastic bands, in our DFT code, 5 runs (97 atoms): 1,377 to 3,014 s each on 16 vCPUs (AMD EPYC).", "single points in HSE06, in our DFT code (97 atoms): 51 s on one H200."]}